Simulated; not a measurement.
{"series": "Wet etching by NH₂O⁻, with 3 further water molecules: Si–H, with H or OH on the centre", "what_changes": "the number of OH groups on the centre", "about": "These values are gathered from the members' own records, and the series may have further members that aren't given here. A pair of members is compared in the methods that have both. The methods disagree on it if two put it in opposite orders, each by more than any stated margin, and it's otherwise too close to tell if one is within that margin. Signs are counted likewise. A percentage is null where the mean size is within the margin. Agreement between methods doesn't show that they're right.", "quantities": [{"quantity": "the free-energy barrier at 25 °C, in kJ/mol, as the largest rise from the separate reactants, their complex or an intermediate", "methods_and_checks": ["Each cluster is a free molecule, whose name gives the bond that breaks after a dash, or as atoms 1 and 2 of its SMILES, and one step's rate isn't a film's etch rate. The functionals' values are def2-TZVPD single points by PySCF 2.15.1, in SMD water unless another continuum is named, on B3LYP-D4's structures, which a learned potential proposed, and with B3LYP-D4's vibrations. Any CCSD(T) is Psi4 1.11's DLPNO, with MP2's correction to the basis limit and ωB97M-V's solvation. The separate reactants are the cluster alone, and the etchant with its waters, each at 1 mol/L but for water, which is pure. Every method's barrier is along the path whose top is the lowest found by ωB97M-V, though it may start from a minimum beside that path, and every method's highest free energy is on that same path, which needn't be the lowest by the other methods. These calculations missed their check against measurements. ωB97M-V's barriers are 13 kJ/mol (17%) off on average for molecules in water, and order 49 of 53 clearly different pairs rightly, but its differences are about as far off as the measured ones are large. Against films' etch rates it's 27 kJ/mol (30%) off for Si, Ge and their compounds, and 44 (54%) too low for metals' oxides. It orders only 24 of 35 clear pairs of films rightly, and wrongly makes nitride faster than silica in dilute HF, and Ge slower than Si in H₂O₂."], "members": [{"member": "SiH₃–H", "note": "Associative.", "ωB97M-V": 76.2, "PBE0-D3(BJ)": 70.1, "r²SCAN-D4": 63.5, "LC-ωPBE-D3(BJ)": 79.9, "CCSD(T)": 85.8, "ωB97M-V in C-PCM": 72.9}, {"member": "Si(OH)₃–H", "note": "Associative.", "ωB97M-V": 65.0, "PBE0-D3(BJ)": 69.9, "r²SCAN-D4": 64.3, "LC-ωPBE-D3(BJ)": 70.4, "CCSD(T)": 75.2, "ωB97M-V in C-PCM": 68.4}], "agreement": {"margin": 4.0, "all methods": {"on_each_member's_sign": {"agree": 2, "disagree": 0}, "on_each_pair's_order": {"agree": 0, "disagree": 0, "too_close_to_tell": 1}}, "PBE0-D3(BJ) against ωB97M-V": {"on_each_member's_sign": {"agree": 2, "disagree": 0}, "on_each_pair's_order": {"agree": 0, "disagree": 0, "too_close_to_tell": 1}, "mean_difference": -0.6, "mean_absolute_difference_as_percent_of_the_mean_size": 7.8, "mean_absolute_difference_in_changes_between_members_as_percent_of_their_mean_size": 98.2}, "r²SCAN-D4 against ωB97M-V": {"on_each_member's_sign": {"agree": 2, "disagree": 0}, "on_each_pair's_order": {"agree": 0, "disagree": 0, "too_close_to_tell": 1}, "mean_difference": -6.7, "mean_absolute_difference_as_percent_of_the_mean_size": 9.5, "mean_absolute_difference_in_changes_between_members_as_percent_of_their_mean_size": 107.1}, "LC-ωPBE-D3(BJ) against ωB97M-V": {"on_each_member's_sign": {"agree": 2, "disagree": 0}, "on_each_pair's_order": {"agree": 1, "disagree": 0}, "mean_difference": 4.55, "mean_absolute_difference_as_percent_of_the_mean_size": 6.4, "mean_absolute_difference_in_changes_between_members_as_percent_of_their_mean_size": 15.2}, "CCSD(T) against ωB97M-V": {"on_each_member's_sign": {"agree": 2, "disagree": 0}, "on_each_pair's_order": {"agree": 1, "disagree": 0}, "mean_difference": 9.9, "mean_absolute_difference_as_percent_of_the_mean_size": 14.0, "mean_absolute_difference_in_changes_between_members_as_percent_of_their_mean_size": 5.4}, "ωB97M-V in C-PCM against ωB97M-V": {"on_each_member's_sign": {"agree": 2, "disagree": 0}, "on_each_pair's_order": {"agree": 1, "disagree": 0}, "mean_difference": 0.05, "mean_absolute_difference_as_percent_of_the_mean_size": 4.7, "mean_absolute_difference_in_changes_between_members_as_percent_of_their_mean_size": 59.8}}}, {"quantity": "the path's highest free energy above the separate reactants at 25 °C, in kJ/mol", "methods_and_checks": ["Each cluster is a free molecule, whose name gives the bond that breaks after a dash, or as atoms 1 and 2 of its SMILES, and one step's rate isn't a film's etch rate. The functionals' values are def2-TZVPD single points by PySCF 2.15.1, in SMD water unless another continuum is named, on B3LYP-D4's structures, which a learned potential proposed, and with B3LYP-D4's vibrations. Any CCSD(T) is Psi4 1.11's DLPNO, with MP2's correction to the basis limit and ωB97M-V's solvation. The separate reactants are the cluster alone, and the etchant with its waters, each at 1 mol/L but for water, which is pure. Every method's barrier is along the path whose top is the lowest found by ωB97M-V, though it may start from a minimum beside that path, and every method's highest free energy is on that same path, which needn't be the lowest by the other methods. These calculations missed their check against measurements. ωB97M-V's barriers are 13 kJ/mol (17%) off on average for molecules in water, and order 49 of 53 clearly different pairs rightly, but its differences are about as far off as the measured ones are large. Against films' etch rates it's 27 kJ/mol (30%) off for Si, Ge and their compounds, and 44 (54%) too low for metals' oxides. It orders only 24 of 35 clear pairs of films rightly, and wrongly makes nitride faster than silica in dilute HF, and Ge slower than Si in H₂O₂."], "members": [{"member": "SiH₃–H", "ωB97M-V": 76.2, "PBE0-D3(BJ)": 70.1, "r²SCAN-D4": 63.5, "LC-ωPBE-D3(BJ)": 79.9, "CCSD(T)": 85.8, "ωB97M-V in C-PCM": 72.9}, {"member": "Si(OH)₃–H", "ωB97M-V": 44.6, "PBE0-D3(BJ)": 44.0, "r²SCAN-D4": 38.1, "LC-ωPBE-D3(BJ)": 51.7, "CCSD(T)": 55.2, "ωB97M-V in C-PCM": 40.5}], "agreement": {"margin": 4.0, "all methods": {"on_each_member's_sign": {"agree": 2, "disagree": 0}, "on_each_pair's_order": {"agree": 1, "disagree": 0}}, "PBE0-D3(BJ) against ωB97M-V": {"on_each_member's_sign": {"agree": 2, "disagree": 0}, "on_each_pair's_order": {"agree": 1, "disagree": 0}, "mean_difference": -3.35, "mean_absolute_difference_as_percent_of_the_mean_size": 5.5, "mean_absolute_difference_in_changes_between_members_as_percent_of_their_mean_size": 17.4}, "r²SCAN-D4 against ωB97M-V": {"on_each_member's_sign": {"agree": 2, "disagree": 0}, "on_each_pair's_order": {"agree": 1, "disagree": 0}, "mean_difference": -9.6, "mean_absolute_difference_as_percent_of_the_mean_size": 15.9, "mean_absolute_difference_in_changes_between_members_as_percent_of_their_mean_size": 19.6}, "LC-ωPBE-D3(BJ) against ωB97M-V": {"on_each_member's_sign": {"agree": 2, "disagree": 0}, "on_each_pair's_order": {"agree": 1, "disagree": 0}, "mean_difference": 5.4, "mean_absolute_difference_as_percent_of_the_mean_size": 8.9, "mean_absolute_difference_in_changes_between_members_as_percent_of_their_mean_size": 10.8}, "CCSD(T) against ωB97M-V": {"on_each_member's_sign": {"agree": 2, "disagree": 0}, "on_each_pair's_order": {"agree": 1, "disagree": 0}, "mean_difference": 10.1, "mean_absolute_difference_as_percent_of_the_mean_size": 16.7, "mean_absolute_difference_in_changes_between_members_as_percent_of_their_mean_size": 3.2}, "ωB97M-V in C-PCM against ωB97M-V": {"on_each_member's_sign": {"agree": 2, "disagree": 0}, "on_each_pair's_order": {"agree": 1, "disagree": 0}, "mean_difference": -3.7, "mean_absolute_difference_as_percent_of_the_mean_size": 6.1, "mean_absolute_difference_in_changes_between_members_as_percent_of_their_mean_size": 2.5}}}]}